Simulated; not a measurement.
{"formula": "Y3InGe", "space_group": "Fmm2", "property": "Bader charges", "method": {"name": "r²SCAN, with Bader's analysis of the density", "program": "our DFT code", "known_error": "In our tests on over 100 crystals, our DFT code's and VASP's mean charges of an element differed by 0.01 e in the median, and by about 0.3 e at most, in perchlorates, where our DFT code's match a calculation with all the electrons."}, "notes": ["Sites are numbered by element in the order of the structure's list, and are given only where an element's atoms differ by 0.05 e or more.", "A Bader charge is not an oxidation state: in a salt it's usually smaller, and in an alloy it also counts how the atoms share the space.", "Our own script averages the atoms' charges, and gives any maximum of the density on a bond between two like atoms of a non-metal or metalloid to those atoms.", "Electrons between the atoms, as in an electride, count as an atom's unless the density has a maximum there."], "caution": "The crystal's structure or ground state is in some doubt; see the notes after the results.", "values": {"mean_charges_e": {"Y": 1.46, "In": -2.11, "Ge": -2.26}, "charges_of_unlike_sites_e": {"Y1": 1.45, "Y2": 1.35, "Y3": 1.38, "Y4": 1.36, "Y5": 1.39, "Y6": 1.4, "Y7": 1.51, "Y8": 1.5, "Y9": 1.48, "Y10": 1.48, "In1": -2.31, "In2": -2.02, "In3": -2.08, "In4": -2.03, "Ge1": -2.16, "Ge2": -2.38, "Ge3": -2.13, "Ge4": -2.37}, "mean_basin_volumes_Å3": {"Y": 18.7, "In": 40.2, "Ge": 35.7}}, "structure": {"cell": {"a": 16.544, "b": 16.779, "c": 15.204}, "sites": [["Y", "4a", 0, 0, 0], ["Y", "4a", 0, 0, 0.2158], ["Y", "4a", 0, 0, 0.4933], ["Y", "4a", 0, 0, 0.7118], ["Y", "8c", 0, 0.1699, 0.8536], ["Y", "8d", 0.1723, 0, 0.3529], ["Y", "16e", 0.1127, 0.1823, 0.2117], ["Y", "16e", 0.1143, 0.1834, 0.4862], ["Y", "16e", 0.1792, 0.1168, 0.9867], ["Y", "16e", 0.182, 0.116, 0.7185], ["In", "8b", 0.25, 0.25, 0.3511], ["In", "8c", 0, 0.1716, 0.652], ["In", "8d", 0.1723, 0, 0.1503], ["In", "8d", 0.1743, 0, 0.5534], ["Ge", "8b", 0.25, 0.25, 0.1007], ["Ge", "8c", 0, 0.1217, 0.3511], ["Ge", "8c", 0, 0.1743, 0.0448], ["Ge", "8d", 0.1208, 0, 0.854]], "relaxed_in": "r²SCAN", "starting_structure": "a guess, made by putting other elements into another crystal's structure, and relaxing or resizing it with learned potentials"}, "ground_state": {"method": "r²SCAN", "program": "our DFT code", "energy_above_hull_meV_per_atom": 6, "magnetic_order": "ferromagnetic", "kind_of_order_is_decided_in_this_method": false}, "notes_on_the_results": {"notes": ["The remaining notes are on the crystal's structure and ground state.", "The magnetic order is undecided, since the lowest states are too close to rank with confidence. DFT often gives a metal weak moments that the real one lacks, so this one's may not be real."]}, "run_times": {"this_property": ["Our DFT code, r²SCAN single point with Bader charges (40 atoms, 105 k-points, spin-polarised): 44 min on 16 vCPUs (Intel Xeon)."]}}